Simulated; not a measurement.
{"series": "Adsorption of the chlorosilanes on a free monolayer of WSe₂, beyond DFT", "what_changes": "the number of Cl", "about": "These values are gathered from the members' own records, and the series may have further members that aren't given here. A pair of members is compared in the methods that have both. The methods disagree on it if two put it in opposite orders, each by more than any stated margin, and it's otherwise too close to tell if one is within that margin. Signs are counted likewise. A percentage is null where the mean size is within the margin. Agreement between methods doesn't show that they're right.", "quantities": [{"quantity": "adsorption energy, in eV", "methods_and_checks": ["Plane-wave PAW DFT, with one adsorbate in a periodic slab's cell. A learned potential proposed the poses, r²SCAN+rVV10 relaxed the best, and the other functionals took its lowest structure, which they relaxed again on metals and left as it was elsewhere, so another form may be lower in them. Each value is for the lowest structure found in which the adsorbate stays whole, counted from the clean slab and the free adsorbate, and is negative for binding. A member that reacted in every start, or in effect in its lowest structure, is missing. Reactions weren't searched for and no barrier was calculated, so a member with no remark on a lower product may be only metastable too. Members can also differ in their cell, as each one's coverage shows, and unlike surfaces in their slab's thickness and in how fully they're ended. The methods beyond DFT are single points on r²SCAN+rVV10's structures. The RPA takes the whole slab and PBEsol's orbitals, and rSE adds renormalised single excitations. A CCSD(T)-corrected value is RPA+rSE's on the slab, or failing that r²SCAN+rVV10's, plus CCSD(T)'s difference from it on a capped cluster."], "members": [{"member": "SiH4", "note": "0.7 per nm²; no bond to the surface; in r²SCAN+rVV10 its class is unchecked against measurements; in RPA+rSE its class is unchecked against measurements", "RPA+rSE": -0.17, "RPA": -0.14, "r²SCAN+rVV10": -0.18, "rev-vdW-DF2": -0.18, "RPBE-D3": -0.23, "HSE06-D3": -0.33, "ωB97M-V": -0.23}, {"member": "SiCl4", "note": "0.7 per nm²; no bond to the surface; in r²SCAN+rVV10 its class is unchecked against measurements; in RPA+rSE its class is unchecked against measurements", "RPA+rSE": -0.37, "RPA": -0.33, "r²SCAN+rVV10": -0.38, "rev-vdW-DF2": -0.35, "RPBE-D3": -0.46, "HSE06-D3": -0.67, "ωB97M-V": -0.48}], "agreement": {"margin": 0.05, "all methods": {"on_each_member's_sign": {"agree": 2, "disagree": 0}, "on_each_pair's_order": {"agree": 1, "disagree": 0}}, "RPA against RPA+rSE": {"on_each_member's_sign": {"agree": 2, "disagree": 0}, "on_each_pair's_order": {"agree": 1, "disagree": 0}, "mean_difference": 0.035, "mean_absolute_difference_as_percent_of_the_mean_size": 13.0, "mean_absolute_difference_in_changes_between_members_as_percent_of_their_mean_size": 5.0}, "r²SCAN+rVV10 against RPA+rSE": {"on_each_member's_sign": {"agree": 2, "disagree": 0}, "on_each_pair's_order": {"agree": 1, "disagree": 0}, "mean_difference": -0.01, "mean_absolute_difference_as_percent_of_the_mean_size": 3.7, "mean_absolute_difference_in_changes_between_members_as_percent_of_their_mean_size": 0.0}, "rev-vdW-DF2 against RPA+rSE": {"on_each_member's_sign": {"agree": 2, "disagree": 0}, "on_each_pair's_order": {"agree": 1, "disagree": 0}, "mean_difference": 0.005, "mean_absolute_difference_as_percent_of_the_mean_size": 5.6, "mean_absolute_difference_in_changes_between_members_as_percent_of_their_mean_size": 15.0}, "RPBE-D3 against RPA+rSE": {"on_each_member's_sign": {"agree": 2, "disagree": 0}, "on_each_pair's_order": {"agree": 1, "disagree": 0}, "mean_difference": -0.075, "mean_absolute_difference_as_percent_of_the_mean_size": 27.8, "mean_absolute_difference_in_changes_between_members_as_percent_of_their_mean_size": 15.0}, "HSE06-D3 against RPA+rSE": {"on_each_member's_sign": {"agree": 2, "disagree": 0}, "on_each_pair's_order": {"agree": 1, "disagree": 0}, "mean_difference": -0.23, "mean_absolute_difference_as_percent_of_the_mean_size": 85.2, "mean_absolute_difference_in_changes_between_members_as_percent_of_their_mean_size": 70.0}, "ωB97M-V against RPA+rSE": {"on_each_member's_sign": {"agree": 2, "disagree": 0}, "on_each_pair's_order": {"agree": 1, "disagree": 0}, "mean_difference": -0.085, "mean_absolute_difference_as_percent_of_the_mean_size": 31.5, "mean_absolute_difference_in_changes_between_members_as_percent_of_their_mean_size": 25.0}}}]}